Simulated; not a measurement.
{"material": "R-3m RbTbS₂(10-14) on P2₁/c As₂Se₃(010)", "family": "junctions of semiconductors and insulators", "design": {"substrate": "As2Se3", "film": "RbTbS2", "fit": 1}, "method": "One abrupt interface between two stoichiometric slabs in vacuum, at 0 K, with the film strained to the substrate. Indices are on the axes of each space group's standard setting. Each crystal was relaxed beforehand in r²SCAN+rVV10 in VASP. The learned potential PET-MAD ranked its faces and endings, and with D3 chose the arrangement, and but for magnetic metals and some other magnets set the film's thinning and inner displacements and each slab's far face, which DFT holds as they are. r²SCAN+rVV10 in our DFT code (PAW, 480 eV, dipole correction) relaxed up to 6 Å on each side of the interface, and the same atoms of each slab alone, for up to three pairs of endings. The values are those of the pair with the highest work of separation less the cost of its two cuts, which is the potential's less what the bare slabs gain in DFT. Band edges are those of the unstrained bulk crystals in HSE06, plus any spin–orbit shift from r²SCAN in VASP, lined up by the atoms' potentials in each slab's middle, and followed to the interface along any field there.", "check_against_measurements": {"summary": "The valence offsets were compared with published measurements on 103 pairs, whatever face was measured, and the conduction offsets on 40, many of them derived from measured gaps. They were 0.91 and 0.93 eV off (root mean square). Half of the valence offsets were within 0.38 eV, but 19 missed by over 1 eV, and the worst by 3.9 eV. Sorted afterwards, those with a face that is said to be made neutral by a partly filled plane, or with a warning of a field, did no better than predicting no change, and those with a gap of over 6 eV were about 1.2 eV off. The work and the dipole are unchecked. About a fifth of the library was added after this comparison: most of its magnets, ordered alloys and semimetals, every crystal of over 24 atoms, and those with Pr, Nd or a noble gas.", "properties": {"valence offset": {"bar": "missed, with a mean error in a change of 0.92 eV, against a bar of 0.35 and 1.76 for predicting no change", "least_change_taken_as_resolved": "0.95 eV"}, "conduction offset": {"bar": "missed, with a mean error in a change of 0.70 eV, against a bar of 0.35 and 1.42 for predicting no change", "least_change_taken_as_resolved": "0.95 eV"}}}, "known_limit": "Where our DFT code holds a lanthanide's 4f shell in the core, it uses pslibrary's PAW files with an added f projector. That projector was set by agreement with VASP, so a repeat in VASP isn't wholly independent.", "warnings": ["The 4f electrons of Tb are held in the core, as for a trivalent atom, by pslibrary's PAW files with an added f projector that was set by agreement with VASP.", "Nothing tests how far the two crystals would react in time, or whether this interface could be grown. Other faces, endings or oxygen contents can give very different values."], "substrate": {"formula": "As2Se3", "space_group": "P2_1/c", "lattice_lengths_A": [4.306, 9.982, 12.828], "face": "(010)", "cells_in_the_ending": 1, "outer_planes_before_relaxing": "Se₂, As₂Se at 1.0 Å, As₂Se at 2.2 Å, Se₂ at 3.0 Å", "on_the_relaxed_bare_face": "each element's outermost atom lies at a depth of 0.0 Å for Se and 0.8 Å for As", "hse06_gap_eV": 1.96, "r2scan_rvv10_gap_without_spin_orbit_coupling_eV": 1.47, "spin_orbit_coupling_included": true, "bare_ionisation_energy_eV": 5.66, "bare_electron_affinity_eV": 3.69}, "film": {"formula": "RbTbS2", "space_group": "R-3m", "lattice_lengths_A": [4.062, 4.062, 22.829], "face": "(10-14)", "cells_in_the_ending": 1, "outer_planes_before_relaxing": "RbTbS, S at 0.4 Å, RbTbS at 3.1 Å", "on_the_relaxed_bare_face": "each element's outermost atom lies at a depth of 0.0 Å for Rb, 0.1 Å for S and 0.6 Å for Tb", "note": "The lattice lengths are the unstrained crystal's, and the bare levels the strained film's.", "hse06_gap_eV": 3.13, "r2scan_rvv10_gap_without_spin_orbit_coupling_eV": 2.59, "spin_orbit_coupling_included": true, "bare_ionisation_energy_eV": 5.01, "bare_electron_affinity_eV": 1.88}, "fit": "3 cells of RbTbS₂(10-14) on 2 of As₂Se₃(010), with [20-2-1] along [100], in 104.4 Å² and 184 atoms; the film is strained by −0.5% and −3.7% in the plane and +1.1% along its normal", "values": {"valence_offset_eV": 0.1, "conduction_offset_eV": 1.26, "work_of_separation_J_per_m2": 0.38, "shortest_distance_across_A": 3.2, "interface_dipole_eV": -0.55, "alignment": "between types I and II, as the two valence edges are nearly level"}, "standard_errors": {}, "definitions": {"valence_offset_eV": "The film's valence edge less the substrate's.", "conduction_offset_eV": "The film's conduction edge less the substrate's.", "work_of_separation_J_per_m2": "The energy to part the interface into two relaxed slabs, with the film still strained.", "shortest_distance_across_A": "The shortest distance between an atom of the substrate and one of the film.", "interface_dipole_eV": "How far joining raises the film's levels against the substrate's, from where a common vacuum level puts them."}, "search": ["the learned potential PET-MAD, with D3's dispersion, relaxed 32 placings, and has a work of separation of 0.42 J/m² for this one", "As₂Se₃ ends, before relaxing and in one cell of its face, in Se₂, As₂Se at 1.0 Å, As₂Se at 2.2 Å, Se₂ at 3.0 Å", "RbTbS₂ ends, before relaxing and in one cell of its face, in RbTbS, S at 0.4 Å, RbTbS at 3.1 Å", "the potential has no spin, and was given Y in place of Tb"], "other_endings": [], "bonding": "shortest distance across 3.20 Å (S–Se, the film's atom first); contacts within 1.17 times their covalent radii and 0.7 Å of both atoms' shortest: Rb–Se 1.9 per nm² at 3.24–3.28 Å, Tb–Se 1.9 per nm² at 3.24–3.35 Å, Rb–As 1.9 per nm² at 3.63–3.69 Å", "structure": {"cell_A": [[8.613, 0.0, 0.0], [-0.109, 12.122, 0.0], [0.0, 0.0, 57.6]], "symbols": "Se Se As As Se Se As As Se Se Se Se As As Se Se As As Se Se Se Se As As Se Se As As Se Se Se Se As As Se Se As As Se Se Se Se As As Se Se As As Se Se Se Se As As Se Se As As Se Se Se Se As As Se Se As As Se Se Se Se As As Se Se As As Se Se Se Se As As Se Se As As Se Se Se Se As As Se Se As As Se Se S Rb Tb S S Rb Tb S S Rb Tb S S Rb Tb S S Rb Tb S S Rb Tb S S Rb Tb S S Rb Tb S S Rb Tb S S Rb Tb S S Rb Tb S S Rb Tb S S Rb Tb S S Rb Tb S S Rb Tb S S Rb Tb S S Rb Tb S S Rb Tb S S Rb Tb S S Rb Tb S S Rb Tb S", "substrate_atoms": 100, "positions_from_the_learned_potential_A": [[2.31, 10.37, 6.63], [2.38, 4.96, 6.79], [3.85, 12.05, 7.48], [3.94, 3.3, 7.62], [0.33, 7.64, 7.68], [2.53, 1.57, 8.62], [1.75, 9.35, 8.72], [1.75, 6.02, 8.83], [0.17, 11.0, 9.54], [0.22, 4.33, 9.72], [4.12, 7.92, 11.62], [4.18, 1.18, 11.9], [2.62, 6.2, 12.46], [2.61, 2.86, 12.68], [1.81, 10.65, 12.73], [4.01, 4.59, 13.69], [0.4, 8.92, 13.74], [0.52, 0.13, 13.95], [1.97, 7.25, 14.52], [2.02, 1.86, 14.8], [2.17, 10.26, 16.61], [2.23, 4.88, 16.89], [3.68, 11.99, 17.46], [3.8, 3.2, 17.67], [0.18, 7.53, 17.72], [2.39, 1.47, 18.68], [1.59, 9.26, 18.73], [1.58, 5.93, 18.95], [0.02, 10.94, 19.51], [0.07, 4.2, 19.79], [4.12, 7.92, 21.6], [4.18, 1.18, 21.88], [2.62, 6.2, 22.45], [2.61, 2.86, 22.66], [1.81, 10.65, 22.71], [4.01, 4.59, 23.67], [0.4, 8.92, 23.72], [0.52, 0.13, 23.94], [1.97, 7.25, 24.5], [2.02, 1.86, 24.78], [2.36, 10.24, 26.81], [2.42, 5.0, 26.93], [3.95, 12.0, 27.42], [4.04, 3.27, 27.48], [0.39, 7.6, 28.09], [2.71, 1.54, 28.6], [1.79, 9.39, 28.97], [1.82, 5.86, 29.07], [0.24, 11.15, 29.64], [0.31, 4.08, 29.74], [6.62, 10.37, 6.63], [6.69, 4.96, 6.79], [8.16, 12.05, 7.48], [8.25, 3.3, 7.62], [4.64, 7.64, 7.68], [6.84, 1.57, 8.62], [6.05, 9.35, 8.72], [6.05, 6.02, 8.83], [4.48, 11.0, 9.54], [4.52, 4.33, 9.72], [8.43, 7.92, 11.62], [8.48, 1.18, 11.9], [6.92, 6.2, 12.46], [6.91, 2.86, 12.68], [6.11, 10.65, 12.73], [8.32, 4.59, 13.69], [4.71, 8.92, 13.74], [4.82, 0.13, 13.95], [6.28, 7.25, 14.52], [6.33, 1.86, 14.8], [6.48, 10.26, 16.61], [6.53, 4.88, 16.89], [7.99, 11.99, 17.46], [8.1, 3.2, 17.67], [4.49, 7.53, 17.72], [6.7, 1.47, 18.68], [5.9, 9.26, 18.73], [5.89, 5.93, 18.95], [4.33, 10.94, 19.51], [4.38, 4.2, 19.79], [8.43, 7.92, 21.6], [8.48, 1.18, 21.88], [6.92, 6.2, 22.45], [6.91, 2.86, 22.66], [6.11, 10.65, 22.71], [8.32, 4.59, 23.67], [4.71, 8.92, 23.72], [4.82, 0.13, 23.94], [6.28, 7.25, 24.5], [6.33, 1.86, 24.78], [6.77, 10.25, 26.71], [6.85, 5.0, 26.85], [8.21, 12.05, 27.48], [8.32, 3.22, 27.56], [4.73, 7.6, 28.04], [6.88, 1.54, 28.61], [6.22, 9.34, 28.9], [6.25, 5.92, 29.0], [4.69, 11.09, 29.51], [4.75, 4.14, 29.6], [2.75, 9.72, 50.88], [5.28, 11.73, 50.97], [1.04, 11.73, 50.4], [7.79, 9.7, 50.39], [0.99, 11.73, 47.76], [3.51, 9.7, 47.65], [7.75, 9.7, 47.62], [5.97, 7.67, 47.38], [7.87, 9.71, 44.85], [1.71, 11.71, 44.6], [6.01, 11.72, 44.6], [4.2, 9.68, 44.35], [6.07, 11.73, 41.82], [-0.05, 9.69, 41.57], [4.25, 9.7, 41.57], [2.44, 7.66, 41.32], [4.31, 9.71, 38.79], [6.77, 11.71, 38.54], [2.46, 11.72, 38.54], [0.64, 9.68, 38.29], [2.56, 11.72, 35.79], [5.01, 9.68, 35.43], [0.78, 9.68, 35.5], [7.54, 7.66, 35.35], [0.8, 9.65, 32.77], [3.17, 11.77, 32.32], [7.5, 11.7, 32.6], [5.81, 9.64, 32.23], [2.79, 5.68, 50.88], [5.32, 7.69, 50.97], [1.08, 7.69, 50.4], [7.82, 5.66, 50.39], [1.03, 7.69, 47.76], [3.55, 5.66, 47.65], [7.78, 5.66, 47.62], [6.0, 3.63, 47.38], [7.9, 5.67, 44.85], [1.75, 7.67, 44.6], [6.05, 7.67, 44.6], [4.24, 5.64, 44.35], [6.11, 7.69, 41.82], [-0.01, 5.65, 41.57], [4.29, 5.65, 41.57], [2.48, 3.62, 41.32], [4.35, 5.67, 38.79], [6.8, 7.67, 38.54], [2.49, 7.67, 38.54], [0.68, 5.64, 38.29], [2.6, 7.67, 35.8], [5.05, 5.65, 35.48], [0.81, 5.64, 35.51], [7.58, 3.64, 35.33], [0.84, 5.69, 32.78], [3.3, 7.66, 31.79], [7.55, 7.65, 32.7], [5.83, 5.65, 32.3], [2.82, 1.64, 50.88], [5.35, 3.65, 50.97], [1.11, 3.65, 50.4], [7.86, 1.62, 50.39], [1.07, 3.65, 47.76], [3.59, 1.62, 47.65], [7.82, 1.62, 47.62], [5.93, 11.71, 47.38], [7.94, 1.62, 44.85], [1.78, 3.63, 44.6], [6.09, 3.63, 44.6], [4.27, 1.6, 44.35], [6.14, 3.64, 41.82], [0.02, 1.61, 41.57], [4.33, 1.61, 41.57], [2.4, 11.7, 41.32], [4.38, 1.62, 38.79], [6.84, 3.63, 38.54], [2.53, 3.63, 38.54], [0.72, 1.6, 38.29], [2.63, 3.62, 35.79], [5.13, 1.6, 35.55], [0.81, 1.6, 35.51], [7.5, 11.67, 35.31], [0.82, 1.6, 32.8], [3.25, 3.57, 32.43], [7.57, 3.61, 32.62], [5.86, 1.58, 32.4]], "relaxed_positions_A": [[2.31, 10.37, 6.63], [2.38, 4.96, 6.79], [3.85, 12.05, 7.48], [3.94, 3.3, 7.62], [0.33, 7.64, 7.68], [2.53, 1.57, 8.62], [1.75, 9.35, 8.72], [1.75, 6.02, 8.83], [0.17, 11.0, 9.54], [0.22, 4.33, 9.72], [4.12, 7.92, 11.62], [4.18, 1.18, 11.9], [2.62, 6.2, 12.46], [2.61, 2.86, 12.68], [1.81, 10.65, 12.73], [4.01, 4.59, 13.69], [0.4, 8.92, 13.74], [0.52, 0.13, 13.95], [1.97, 7.25, 14.52], [2.02, 1.86, 14.8], [2.17, 10.26, 16.61], [2.23, 4.88, 16.89], [3.68, 11.99, 17.46], [3.8, 3.2, 17.67], [0.18, 7.53, 17.72], [2.39, 1.47, 18.68], [1.59, 9.26, 18.73], [1.58, 5.93, 18.95], [0.02, 10.94, 19.51], [0.07, 4.2, 19.79], [4.12, 7.92, 21.6], [4.18, 1.18, 21.88], [2.62, 6.2, 22.45], [2.61, 2.86, 22.66], [1.81, 10.65, 22.71], [4.01, 4.59, 23.67], [0.4, 8.92, 23.72], [0.52, 0.13, 23.94], [1.97, 7.25, 24.5], [2.02, 1.86, 24.78], [2.38, 10.21, 26.8], [2.43, 4.98, 26.95], [3.95, 11.98, 27.42], [4.05, 3.26, 27.49], [0.41, 7.58, 28.0], [2.72, 1.53, 28.6], [1.78, 9.35, 28.96], [1.81, 5.86, 29.08], [0.24, 11.13, 29.61], [0.31, 4.06, 29.74], [6.62, 10.37, 6.63], [6.69, 4.96, 6.79], [8.16, 12.05, 7.48], [8.25, 3.3, 7.62], [4.64, 7.64, 7.68], [6.84, 1.57, 8.62], [6.05, 9.35, 8.72], [6.05, 6.02, 8.83], [4.48, 11.0, 9.54], [4.52, 4.33, 9.72], [8.43, 7.92, 11.62], [8.48, 1.18, 11.9], [6.92, 6.2, 12.46], [6.91, 2.86, 12.68], [6.11, 10.65, 12.73], [8.32, 4.59, 13.69], [4.71, 8.92, 13.74], [4.82, 0.13, 13.95], [6.28, 7.25, 14.52], [6.33, 1.86, 14.8], [6.48, 10.26, 16.61], [6.53, 4.88, 16.89], [7.99, 11.99, 17.46], [8.1, 3.2, 17.67], [4.49, 7.53, 17.72], [6.7, 1.47, 18.68], [5.9, 9.26, 18.73], [5.89, 5.93, 18.95], [4.33, 10.94, 19.51], [4.38, 4.2, 19.79], [8.43, 7.92, 21.6], [8.48, 1.18, 21.88], [6.92, 6.2, 22.45], [6.91, 2.86, 22.66], [6.11, 10.65, 22.71], [8.32, 4.59, 23.67], [4.71, 8.92, 23.72], [4.82, 0.13, 23.94], [6.28, 7.25, 24.5], [6.33, 1.86, 24.78], [6.77, 10.21, 26.71], [6.84, 4.99, 26.87], [8.2, 12.02, 27.45], [8.32, 3.21, 27.55], [4.73, 7.58, 28.03], [6.89, 1.53, 28.59], [6.2, 9.32, 28.93], [6.23, 5.9, 29.03], [4.68, 11.09, 29.53], [4.74, 4.11, 29.64], [2.75, 9.71, 50.87], [5.28, 11.72, 50.96], [1.04, 11.72, 50.4], [7.78, 9.69, 50.38], [0.99, 11.72, 47.76], [3.51, 9.69, 47.65], [7.74, 9.7, 47.62], [5.96, 7.67, 47.37], [7.87, 9.7, 44.84], [1.71, 11.7, 44.6], [6.01, 11.71, 44.59], [4.2, 9.67, 44.35], [6.07, 11.72, 41.82], [-0.05, 9.68, 41.57], [4.25, 9.69, 41.57], [2.44, 7.65, 41.32], [4.31, 9.7, 38.79], [6.76, 11.7, 38.54], [2.45, 11.71, 38.54], [0.64, 9.67, 38.29], [2.55, 11.72, 35.76], [4.99, 9.67, 35.44], [0.77, 9.68, 35.5], [7.51, 7.65, 35.33], [0.78, 9.64, 32.73], [3.16, 11.76, 32.35], [7.48, 11.71, 32.62], [5.78, 9.64, 32.17], [2.78, 5.67, 50.87], [5.32, 7.68, 50.96], [1.07, 7.68, 50.4], [7.82, 5.65, 50.38], [1.03, 7.68, 47.76], [3.55, 5.65, 47.65], [7.78, 5.66, 47.62], [6.0, 3.63, 47.37], [7.9, 5.66, 44.84], [1.74, 7.66, 44.6], [6.05, 7.67, 44.59], [4.23, 5.63, 44.35], [6.1, 7.68, 41.82], [-0.02, 5.64, 41.57], [4.29, 5.65, 41.57], [2.47, 3.61, 41.32], [4.34, 5.66, 38.79], [6.8, 7.66, 38.54], [2.49, 7.67, 38.54], [0.68, 5.63, 38.29], [2.59, 7.67, 35.77], [5.04, 5.65, 35.49], [0.81, 5.64, 35.51], [7.55, 3.63, 35.32], [0.81, 5.67, 32.75], [3.27, 7.65, 31.88], [7.54, 7.65, 32.69], [5.79, 5.64, 32.27], [2.82, 1.63, 50.87], [5.35, 3.64, 50.96], [1.11, 3.64, 50.4], [7.86, 1.61, 50.38], [1.06, 3.64, 47.76], [3.58, 1.61, 47.65], [7.82, 1.62, 47.62], [5.93, 11.71, 47.37], [7.94, 1.62, 44.84], [1.78, 3.62, 44.6], [6.08, 3.63, 44.59], [4.27, 1.59, 44.35], [6.14, 3.64, 41.82], [0.02, 1.6, 41.57], [4.32, 1.61, 41.57], [2.4, 11.69, 41.32], [4.38, 1.62, 38.79], [6.84, 3.62, 38.54], [2.53, 3.63, 38.54], [0.71, 1.59, 38.29], [2.62, 3.62, 35.77], [5.11, 1.59, 35.55], [0.8, 1.59, 35.52], [7.48, 11.66, 35.31], [0.81, 1.6, 32.78], [3.23, 3.56, 32.46], [7.55, 3.59, 32.64], [5.83, 1.57, 32.38]], "largest_force_eV_per_A": 0.049}, "run_times": ["structure search with the learned potential PET-MAD and D3 (184 atoms): 252 s on 16 vCPUs (Intel Xeon).", "r²SCAN+rVV10 potentials and edges of a bulk crystal in our DFT code, 2 runs (4 to 20 atoms): 5 to 7 s each on 16 vCPUs (AMD EPYC).", "HSE06 band edges of a bulk crystal in our DFT code (20 atoms): 35 s on 16 vCPUs (AMD EPYC).", "HSE06 band edges of a bulk crystal in our DFT code (4 atoms): 20 s on 16 vCPUs (AMD EPYC).", "r²SCAN+rVV10 relaxation of a slab in our DFT code, 3 runs (84 to 184 atoms): 85 to 1,735 s each on 16 vCPUs (AMD EPYC, Intel Xeon).", "r²SCAN+rVV10 single point of a slab in our DFT code, 3 runs (84 to 184 atoms): 85 to 741 s each on 16 vCPUs (AMD EPYC, Intel Xeon)."]}